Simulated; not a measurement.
{"formula": "La3Ir2CuIn3", "space_group": "P-62m", "property": "orbital make-up of the electronic states", "method": {"name": "r²SCAN, with Löwdin's projections of the states", "program": "our DFT code", "known_error": "In our tests on 61 crystals, our DFT code and VASP agreed within 0.05 eV on a centre and 1 point on a share nine times in ten, but another choice of orbitals often changes a share by 10 to 60% of itself, and typically moves a centre by 0.1 eV, or by 0.3 for an early metal's d and 0.7 for a metal's p."}, "notes": ["Our DFT code projects the states on free atoms' orbitals, made orthogonal by Löwdin's method, and our own script averages over energy, so counts and shares are approximate.", "A shell's centre is the mean energy of the middle 80% of its filled states, over all its element's atoms, and its marks are the means around their 10% and 90% points. Its count includes its share of the bonds, so a formally empty shell has one too.", "Energies are from the Fermi level, and states are counted down to −12 eV, or −17 for La 5d, In 5s and In 5p. A shell may have gaps between its marks, so its centre is a mean and needn't be a level. Weight in a distant band can pull a mark far out, and the centre too.", "Densities of states are of both spins, and are converged to about 5%, except beside narrow peaks and in dips. Those at the Fermi level are averaged over about 0.1 eV, so beside a steep edge they take in its tail.", "The rest of the states lies in shells that aren't named, such as most elements' outer s, or in no orbital, as between the atoms. Most metals' empty p shells aren't projected on, so their neighbours' counts and shares take in part of that weight.", "The d shell of La is wide enough to take in part of the neighbours' states, so its weight in the filled states and at the Fermi level can be too high.", "The f shell of La is empty in the free atom, so its count is mixed in from other states, and its weight in the filled states and at the Fermi level depends much on the projection.", "These states are calculated without spin–orbit coupling, which would split In 5p and Ir 5d."], "values": {"filled_shells": {"La 5d": {"electrons_per_atom": 2.2, "centre_eV": -2.48, "lower_mark_eV": -5.4, "upper_mark_eV": -0.4}, "La 4f": {"electrons_per_atom": 0.2, "centre_eV": -1.65, "lower_mark_eV": -3.3, "upper_mark_eV": -0.3}, "Ir 5d": {"electrons_per_atom": 8.1, "centre_eV": -2.22, "lower_mark_eV": -3.2, "upper_mark_eV": -1.1}, "Cu 3d": {"electrons_per_atom": 9.7, "centre_eV": -3.2, "lower_mark_eV": -3.6, "upper_mark_eV": -2.7}, "In 5s": {"electrons_per_atom": 1.2, "centre_eV": -5.69, "lower_mark_eV": -7.8, "upper_mark_eV": -1.8}, "In 5p": {"electrons_per_atom": 2.1, "centre_eV": -2.55, "lower_mark_eV": -6.8, "upper_mark_eV": -0.4}}, "states_at_the_fermi_level_per_eV_per_atom": 0.64, "mean_states_per_eV_per_atom_in_ranges_from_the_fermi_level": {"−1.5 to 0 eV": 0.59, "−0.3 to 0 eV": 0.59, "0 to 0.3 eV": 0.72, "0 to 1.5 eV": 0.54}, "shares_at_the_fermi_level_percent": {"La 5d": 34, "In 5p": 33, "Ir 5d": 15, "La 4f": 5, "In 5s": 2, "Cu 3d": 2, "the rest": 9}, "states_at_the_fermi_level_per_eV_per_atom_of_its_element": {"La 5d": 0.66, "La 4f": 0.1, "Ir 5d": 0.42, "Cu 3d": 0.1, "In 5s": 0.043, "In 5p": 0.63}}, "structure": {"cell": {"a": 7.585, "c": 4.178}, "sites": [["La", "3f", 0.4205, 0, 0], ["Ir", "2d", "1/3", "2/3", 0.5], ["Cu", "1a", 0, 0, 0], ["In", "3g", 0.7588, 0, 0.5]], "relaxed_in": "r²SCAN", "starting_structure": "a guess, made by putting other elements into another crystal's structure, and relaxing or resizing it with learned potentials"}, "ground_state": {"method": "r²SCAN", "program": "our DFT code", "energy_above_hull_meV_per_atom": 0, "magnetic_order": "none"}, "notes_on_the_results": {"notes": ["Within 1.5 eV of the Fermi level the density of states, per eV and atom and averaged over about 0.1 eV, is highest (0.81) at −1.40 eV. Within 1.5 eV of the Fermi level it is lowest (0.30) at −1.05 eV."]}, "run_times": {"this_property": ["Our DFT code, r²SCAN single point with density of states (9 atoms, 324 k-points, 1,600-point k-mesh for the density of states): 28 s on 16 vCPUs (AMD EPYC)."]}}